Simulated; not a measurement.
{"material": "Fm-3m LaTe(100) on Pc Ag₂ZnSiS₄(010)", "family": "metals on semiconductors and insulators", "design": {"substrate": "Ag2ZnSiS4", "film": "LaTe", "fit": 1}, "method": "One abrupt interface between two stoichiometric slabs in vacuum, at 0 K, with the film strained to the substrate. Indices are on the axes of each space group's standard setting. Each crystal was relaxed beforehand in r²SCAN+rVV10 in VASP. The learned potential PET-MAD ranked its faces and endings, and with D3 chose the arrangement, and but for magnetic metals and some other magnets set the film's thinning and inner displacements and each slab's far face, which DFT holds as they are. r²SCAN+rVV10 in our DFT code (PAW, 480 eV, dipole correction) relaxed up to 6 Å on each side of the interface, and the same atoms of each slab alone, for up to three pairs of endings. The values are those of the pair with the highest work of separation less the cost of its two cuts, which is the potential's less what the bare slabs gain in DFT. Band edges are those of the unstrained bulk crystals in HSE06, plus any spin–orbit shift from r²SCAN in VASP, lined up by the atoms' potentials in each slab's middle, and followed to the interface along any field there.", "check_against_measurements": {"summary": "The barriers were compared with published measurements on 249 pairs, whatever face was measured and with a pair's two barriers related by its measured gap, and were 0.45 eV off for electrons and 0.53 for holes (root mean square), with the largest misses on wide gaps. Their differences between two substrates under one metal beat predicting none, though for electrons only narrowly without the gaps of over 5 eV, but those between two metals on one substrate didn't: they were 0.44 eV off against 0.38, though 70% of those measured at 0.2 eV or more had the right sign. The works were compared with those of 62 pairs, mostly from liquid drops on ceramics or glass and then raised by 28% (the median by which the solid metals' calculated surface energies exceed their liquids' measured surface tensions), and were 0.76 J/m² too high on average, most of all on nitrides, SiC and diamond, and their differences were worse than predicting none (1.04 against 0.54 J/m²). The dipole is unchecked. Where two metals' barriers were calculated to differ by 0.65 eV or more, the measured difference was typically a third of that, so a ranking of metals is the calculation's, and may not hold in real contacts. The 25 electron barriers that were calculated at 0.6 eV or less, with 1.5 eV or more for holes, were 0.5 eV too low on average. About a fifth of the library was added after this comparison: most of its magnets, ordered alloys and semimetals, every crystal of over 24 atoms, and those with Pr, Nd or a noble gas. Eleven electron barriers with those metals, seven of them Cr's, were then 0.77 eV off, or 0.43 without Cr on BN, which was 2.2 eV too low. Three more were stopped unfinished.", "properties": {"electron barrier": {"bar": "missed, with an error in a change of substrate of 0.63 eV, against a bar of 0.40 and 1.31 for predicting no change", "least_change_taken_as_resolved": "0.65 eV"}, "hole barrier": {"bar": "missed, with an error in a change of substrate of 0.80 eV, against a bar of 0.40 and 1.71 for predicting no change", "least_change_taken_as_resolved": "0.8 eV"}}, "failed": {"a barrier's change between two metals on one substrate": "an error of 0.44 eV, against a bar of 0.40 and 0.38 for predicting no change", "work of separation": "an error in a change of 1.04 J/m², against a bar of 0.45 and 0.54 for predicting no change"}}, "known_limit": "Against measurements of liquid metals on crystals with a gap, this method's works of separation did worse than predicting no change. They are those of ideal, clean faces, and can be many times the measured ones, above all on diamond, SiC and nitrides.", "warnings": ["Nothing tests how far the two crystals would react in time, or whether this interface could be grown. Other faces, endings or oxygen contents can give very different values."], "caution": "Some of these results are doubtful; see the notes after them.", "substrate": {"formula": "Ag2ZnSiS4", "space_group": "Pc", "lattice_lengths_A": [6.402, 6.529, 10.095], "face": "(010)", "cells_in_the_ending": 1, "outer_planes_before_relaxing": "AgZnS₂, SiS at 1.0 Å, AgS at 1.3 Å", "on_the_relaxed_bare_face": "each element's outermost atom lies at a depth of 0.0 Å for S, 0.9 Å for Ag, 1.1 Å for Zn and 1.1 Å for Si", "hse06_gap_eV": 2.98, "r2scan_rvv10_gap_without_spin_orbit_coupling_eV": 2.24, "spin_orbit_coupling_included": true, "bare_ionisation_energy_eV": 6.69, "bare_electron_affinity_eV": 3.7}, "film": {"formula": "LaTe", "space_group": "Fm-3m", "lattice_lengths_A": [6.466, 6.466, 6.466], "face": "(100)", "cells_in_the_ending": 1, "outer_planes_before_relaxing": "LaTe, LaTe at 3.2 Å", "on_the_relaxed_bare_face": "each element's outermost atom lies at a depth of 0.0 Å for Te and 0.4 Å for La", "note": "The lattice lengths are the unstrained crystal's, and the bare levels the strained film's.", "bare_work_function_eV": 2.74}, "fit": "7 cells of LaTe(100) on 3 of Ag₂ZnSiS₄(010), with [01-3] along [201], in 150.9 Å² and 200 atoms; the film is strained by +3.6% and −0.5% in the plane and −0.2% along its normal", "values": {"electron_barrier_eV": 0.43, "hole_barrier_eV": 2.55, "work_of_separation_J_per_m2": 0.7, "shortest_distance_across_A": 2.73, "interface_dipole_eV": -1.39}, "standard_errors": {}, "definitions": {"electron_barrier_eV": "The substrate's conduction edge less the Fermi level.", "hole_barrier_eV": "The Fermi level less the substrate's valence edge.", "work_of_separation_J_per_m2": "The energy to part the interface into two relaxed slabs, with the film still strained.", "shortest_distance_across_A": "The shortest distance between an atom of the substrate and one of the film.", "interface_dipole_eV": "How far joining raises the film's levels against the substrate's, from where a common vacuum level puts them."}, "search": ["the learned potential PET-MAD, with D3's dispersion, relaxed 32 placings, and has a work of separation of 0.79 J/m² for this one", "Ag₂ZnSiS₄ ends, before relaxing and in one cell of its face, in AgZnS₂, SiS at 1.0 Å, AgS at 1.3 Å", "LaTe ends, before relaxing and in one cell of its face, in LaTe, LaTe at 3.2 Å"], "other_endings": [], "bonding": "shortest distance across 2.73 Å (Te–Zn, the film's atom first); contacts within 1.17 times their covalent radii and 0.7 Å of both atoms' shortest: Te–Zn 0.7 per nm² at 2.73 Å, Te–Ag 0.7 per nm² at 2.85 Å, La–S 7.3 per nm² at 2.90–3.56 Å, La–Zn 2.7 per nm² at 3.02–3.29 Å, La–Ag 2.7 per nm² at 3.29–3.67 Å, La–Si 0.7 per nm² at 3.41 Å", "structure": {"cell_A": [[-6.467, 7.858, 0.0], [-12.739, -7.858, 0.0], [0.0, 0.0, 44.8]], "symbols": "S Ag S Zn S Si Ag S S Ag Si S Zn S Ag S S Ag S Zn S Si Ag S S Ag Si S Zn S Ag S S Ag S Zn S Si Ag S S Ag Si S Zn S Ag S S Ag S Zn S Si Ag S S Ag Si S Zn S Ag S S Ag S Zn S Si Ag S S Ag Si S Zn S Ag S S Ag S Zn S Si Ag S S Ag Si S Zn S Ag S S Ag S Zn S Si Ag S S Ag Si S Zn S Ag S S Ag S Zn S Si Ag S S Ag Si S Zn S Ag S S Ag S Zn S Si Ag S S Ag Si S Zn S Ag S La Te La Te La Te La Te La Te La Te La Te La Te La Te La Te La Te La Te La Te La Te La Te La Te La Te La Te La Te La Te La Te La Te La Te La Te La Te La Te La Te La Te", "substrate_atoms": 144, "positions_from_the_learned_potential_A": [[-9.11, 6.22, 7.25], [-6.87, 5.83, 8.13], [-8.76, 1.84, 7.57], [-6.65, 1.88, 8.31], [-11.72, 0.06, 8.18], [-9.57, 0.03, 8.39], [-9.45, 4.12, 8.6], [-12.06, 3.83, 8.95], [-2.55, -0.02, 10.48], [-6.4, -0.02, 10.53], [-6.33, -3.87, 10.95], [-8.52, 4.07, 11.02], [-3.15, -1.86, 11.73], [-5.49, -2.1, 11.78], [-9.72, 1.98, 11.79], [-12.21, 2.17, 11.92], [-9.03, 6.13, 14.0], [-6.54, 5.9, 14.13], [-8.75, 1.79, 14.16], [-6.43, 2.03, 14.17], [-11.71, 0.14, 14.92], [-9.59, 0.04, 15.02], [-9.64, 3.93, 15.23], [-12.16, 3.87, 15.4], [-2.52, -0.06, 17.05], [-6.4, -0.0, 17.22], [-6.35, -3.89, 17.43], [-8.54, 4.07, 17.53], [-3.19, -1.9, 18.28], [-5.52, -2.14, 18.29], [-9.71, 1.98, 18.32], [-12.19, 2.2, 18.45], [-9.02, 6.14, 20.62], [-6.52, 6.02, 20.63], [-8.74, 1.95, 20.66], [-6.42, 2.06, 20.65], [-11.75, 0.25, 21.39], [-9.63, 0.17, 21.43], [-9.65, 3.95, 21.94], [-12.17, 4.01, 21.87], [-2.41, -0.06, 23.73], [-6.58, -0.35, 23.63], [-6.47, -3.89, 23.83], [-8.58, 4.06, 24.32], [-3.25, -1.87, 24.89], [-5.56, -2.28, 25.01], [-9.99, 1.96, 24.8], [-12.45, 2.21, 24.93], [-15.45, -1.64, 7.25], [-13.21, -2.03, 8.13], [-2.36, 1.84, 7.57], [-12.99, -5.97, 8.31], [-5.32, 0.06, 8.18], [-3.16, 0.03, 8.39], [-15.79, -3.74, 8.6], [-5.66, 3.83, 8.95], [-15.35, -0.02, 10.48], [-6.47, 7.83, 10.53], [-6.39, 3.99, 10.95], [-14.86, -3.78, 11.02], [-15.95, -1.86, 11.73], [-5.55, 5.76, 11.78], [-3.32, 1.98, 11.79], [-5.81, 2.17, 11.92], [-15.36, -1.73, 14.0], [-12.88, -1.95, 14.13], [-2.35, 1.79, 14.16], [-12.76, -5.83, 14.17], [-5.31, 0.14, 14.92], [-3.19, 0.04, 15.02], [-15.97, -3.93, 15.23], [-5.75, 3.87, 15.4], [-15.32, -0.06, 17.05], [-19.21, -0.0, 17.22], [-6.42, 3.97, 17.43], [-14.88, -3.79, 17.53], [-16.0, -1.9, 18.28], [-5.58, 5.72, 18.29], [-3.31, 1.98, 18.32], [-5.79, 2.2, 18.45], [-15.4, -1.78, 20.53], [-12.86, -1.89, 20.63], [-2.34, 1.88, 20.82], [-12.73, -5.82, 20.69], [-5.26, 0.22, 21.57], [-3.13, 0.07, 21.59], [-15.89, -3.81, 22.14], [-5.75, 3.91, 21.94], [-15.02, -0.18, 23.36], [-6.25, 7.45, 23.88], [-6.44, 3.8, 23.92], [-14.79, -3.97, 24.73], [-16.16, -0.17, 25.42], [-5.5, 5.32, 25.07], [-3.76, 2.05, 24.15], [-6.13, 1.96, 24.96], [-9.05, -1.64, 7.25], [-6.81, -2.03, 8.13], [-15.16, 1.84, 7.57], [-13.05, 1.88, 8.31], [-18.12, 0.06, 8.18], [-15.97, 0.03, 8.39], [-9.39, -3.74, 8.6], [-11.99, -4.03, 8.95], [-8.95, -0.02, 10.48], [-12.8, -0.02, 10.53], [-12.73, -3.87, 10.95], [-8.46, -3.78, 11.02], [-9.55, -1.86, 11.73], [-11.89, -2.1, 11.78], [-9.65, -5.88, 11.79], [-12.14, -5.69, 11.92], [-8.96, -1.73, 14.0], [-6.48, -1.95, 14.13], [-15.15, 1.79, 14.16], [-12.83, 2.03, 14.17], [-18.12, 0.14, 14.92], [-15.99, 0.04, 15.02], [-9.57, -3.93, 15.23], [-12.09, -3.99, 15.4], [-8.92, -0.06, 17.05], [-12.8, -0.0, 17.22], [-12.76, -3.89, 17.43], [-8.48, -3.79, 17.53], [-9.59, -1.9, 18.28], [-11.92, -2.14, 18.29], [-9.65, -5.88, 18.32], [-12.13, -5.66, 18.45], [-8.99, -1.64, 20.51], [-6.51, -1.76, 20.62], [-15.21, 1.9, 20.69], [-12.88, 2.13, 20.64], [-18.08, 0.18, 21.58], [-15.93, 0.05, 21.47], [-9.79, -3.78, 21.74], [-12.31, -3.95, 22.07], [-9.03, 0.12, 23.44], [-12.46, -0.21, 23.78], [-12.68, -3.98, 24.17], [-8.53, -3.51, 23.99], [-8.73, -1.39, 25.33], [-11.67, -2.26, 24.93], [-9.49, -5.76, 23.93], [-11.89, -5.85, 25.01], [-3.65, -1.9, 37.16], [-7.36, 4.27, 37.55], [-7.36, 4.28, 34.24], [-3.65, -1.9, 34.1], [-3.6, -1.86, 30.98], [-7.34, 4.26, 30.77], [-7.11, 4.17, 27.22], [-3.29, -1.59, 27.62], [-8.21, -3.03, 37.16], [-11.92, 3.15, 37.55], [-11.92, 3.15, 34.24], [-8.21, -3.02, 34.1], [-8.15, -2.99, 31.03], [-11.85, 3.2, 30.83], [-11.86, 3.41, 27.44], [-8.26, -3.23, 27.9], [-9.17, 1.46, 37.16], [-6.41, -0.22, 37.55], [-6.41, -0.21, 34.24], [-9.16, 1.47, 34.1], [-9.13, 1.47, 30.99], [-6.37, -0.21, 30.72], [-6.53, -0.33, 27.27], [-9.16, 1.57, 27.7], [-12.78, -4.15, 37.16], [-10.02, -5.83, 37.55], [-10.02, -5.83, 34.24], [-12.78, -4.14, 34.1], [-12.81, -4.16, 31.07], [-10.02, -5.83, 30.89], [-10.15, -5.91, 27.54], [-12.81, -3.99, 27.98], [-13.73, 0.34, 37.16], [-10.97, -1.34, 37.55], [-10.97, -1.34, 34.24], [-13.73, 0.35, 34.1], [-13.67, 0.41, 31.0], [-10.94, -1.33, 30.87], [-10.91, -1.31, 27.5], [-13.68, 0.38, 27.82], [-4.6, 2.59, 37.16], [-1.84, 0.9, 37.55], [-1.84, 0.91, 34.24], [-4.6, 2.59, 34.1], [-4.58, 2.6, 31.01], [-1.84, 0.92, 30.92], [-1.54, 1.36, 26.62], [-4.34, 2.54, 27.87], [-18.29, -0.78, 37.16], [-15.53, -2.46, 37.55], [-15.53, -2.46, 34.24], [-18.29, -0.77, 34.1], [-18.32, -0.78, 31.03], [-15.53, -2.41, 30.83], [-15.66, -2.42, 27.31], [-18.5, -0.67, 27.92]], "relaxed_positions_A": [[-9.11, 6.22, 7.25], [-6.87, 5.83, 8.13], [-8.76, 1.84, 7.57], [-6.65, 1.88, 8.31], [-11.72, 0.06, 8.18], [-9.57, 0.03, 8.39], [-9.45, 4.12, 8.6], [-12.06, 3.83, 8.95], [-2.55, -0.02, 10.48], [-6.4, -0.02, 10.53], [-6.33, -3.87, 10.95], [-8.52, 4.07, 11.02], [-3.15, -1.86, 11.73], [-5.49, -2.1, 11.78], [-9.72, 1.98, 11.79], [-12.21, 2.17, 11.92], [-9.03, 6.13, 14.0], [-6.54, 5.9, 14.13], [-8.75, 1.79, 14.16], [-6.43, 2.03, 14.17], [-11.71, 0.14, 14.92], [-9.59, 0.04, 15.02], [-9.64, 3.93, 15.23], [-12.16, 3.87, 15.4], [-2.52, -0.06, 17.05], [-6.4, -0.0, 17.22], [-6.35, -3.89, 17.43], [-8.54, 4.07, 17.53], [-3.19, -1.9, 18.28], [-5.52, -2.14, 18.29], [-9.71, 1.98, 18.32], [-12.19, 2.2, 18.45], [-8.99, 6.19, 20.57], [-6.5, 6.03, 20.66], [-8.72, 1.87, 20.63], [-6.39, 2.04, 20.69], [-11.75, 0.19, 21.38], [-9.62, 0.13, 21.47], [-9.58, 3.96, 21.79], [-12.11, 3.95, 21.82], [-2.48, -0.03, 23.69], [-6.55, -0.27, 23.67], [-6.4, -3.95, 23.8], [-8.57, 4.05, 24.17], [-3.24, -1.9, 24.83], [-5.56, -2.27, 24.91], [-9.85, 1.96, 24.93], [-12.35, 2.16, 24.87], [-15.45, -1.64, 7.25], [-13.21, -2.03, 8.13], [-2.36, 1.84, 7.57], [-12.99, -5.97, 8.31], [-5.32, 0.06, 8.18], [-3.16, 0.03, 8.39], [-15.79, -3.74, 8.6], [-5.66, 3.83, 8.95], [-15.35, -0.02, 10.48], [-6.47, 7.83, 10.53], [-6.39, 3.99, 10.95], [-14.86, -3.78, 11.02], [-15.95, -1.86, 11.73], [-5.55, 5.76, 11.78], [-3.32, 1.98, 11.79], [-5.81, 2.17, 11.92], [-15.36, -1.73, 14.0], [-12.88, -1.95, 14.13], [-2.35, 1.79, 14.16], [-12.76, -5.83, 14.17], [-5.31, 0.14, 14.92], [-3.19, 0.04, 15.02], [-15.97, -3.93, 15.23], [-5.75, 3.87, 15.4], [-15.32, -0.06, 17.05], [-19.21, -0.0, 17.22], [-6.42, 3.97, 17.43], [-14.88, -3.79, 17.53], [-16.0, -1.9, 18.28], [-5.58, 5.72, 18.29], [-3.31, 1.98, 18.32], [-5.79, 2.2, 18.45], [-15.4, -1.76, 20.52], [-12.89, -1.96, 20.69], [-2.39, 1.89, 20.8], [-12.77, -5.83, 20.73], [-5.29, 0.17, 21.51], [-3.15, 0.09, 21.6], [-15.85, -3.77, 22.25], [-5.7, 3.92, 21.85], [-15.03, -0.12, 23.38], [-6.33, 7.52, 23.93], [-6.42, 3.83, 23.84], [-14.78, -3.71, 24.63], [-16.15, -0.34, 25.44], [-5.51, 5.37, 24.96], [-3.55, 2.14, 24.53], [-6.05, 2.02, 24.86], [-9.05, -1.64, 7.25], [-6.81, -2.03, 8.13], [-15.16, 1.84, 7.57], [-13.05, 1.88, 8.31], [-18.12, 0.06, 8.18], [-15.97, 0.03, 8.39], [-9.39, -3.74, 8.6], [-11.99, -4.03, 8.95], [-8.95, -0.02, 10.48], [-12.8, -0.02, 10.53], [-12.73, -3.87, 10.95], [-8.46, -3.78, 11.02], [-9.55, -1.86, 11.73], [-11.89, -2.1, 11.78], [-9.65, -5.88, 11.79], [-12.14, -5.69, 11.92], [-8.96, -1.73, 14.0], [-6.48, -1.95, 14.13], [-15.15, 1.79, 14.16], [-12.83, 2.03, 14.17], [-18.12, 0.14, 14.92], [-15.99, 0.04, 15.02], [-9.57, -3.93, 15.23], [-12.09, -3.99, 15.4], [-8.92, -0.06, 17.05], [-12.8, -0.0, 17.22], [-12.76, -3.89, 17.43], [-8.48, -3.79, 17.53], [-9.59, -1.9, 18.28], [-11.92, -2.14, 18.29], [-9.65, -5.88, 18.32], [-12.13, -5.66, 18.45], [-8.99, -1.68, 20.51], [-6.52, -1.86, 20.64], [-15.19, 1.87, 20.65], [-12.87, 2.08, 20.68], [-18.07, 0.19, 21.59], [-15.93, 0.06, 21.5], [-9.79, -3.87, 21.69], [-12.28, -3.99, 22.09], [-9.03, 0.06, 23.49], [-12.5, -0.32, 23.81], [-12.69, -4.0, 24.22], [-8.47, -3.6, 23.87], [-8.81, -1.62, 25.22], [-11.53, -2.33, 24.9], [-9.47, -5.77, 24.46], [-12.05, -5.88, 25.08], [-3.59, -1.88, 37.14], [-7.29, 4.29, 37.53], [-7.29, 4.3, 34.22], [-3.59, -1.87, 34.08], [-3.56, -1.87, 30.92], [-7.31, 4.27, 30.73], [-7.11, 4.17, 27.16], [-3.34, -1.7, 27.55], [-8.15, -3.0, 37.14], [-11.86, 3.17, 37.53], [-11.86, 3.18, 34.22], [-8.15, -3.0, 34.08], [-8.17, -3.0, 30.97], [-11.84, 3.19, 30.83], [-11.9, 3.24, 27.52], [-8.27, -3.27, 27.81], [-9.1, 1.49, 37.14], [-6.34, -0.2, 37.53], [-6.34, -0.19, 34.22], [-9.1, 1.49, 34.08], [-9.09, 1.48, 30.94], [-6.34, -0.22, 30.73], [-6.57, -0.47, 27.34], [-9.11, 1.54, 27.65], [-12.71, -4.12, 37.14], [-9.95, -5.81, 37.53], [-9.95, -5.8, 34.22], [-12.71, -4.12, 34.08], [-12.74, -4.15, 31.04], [-9.97, -5.82, 30.92], [-10.16, -5.98, 27.67], [-12.75, -3.95, 27.95], [-13.67, 0.37, 37.14], [-10.91, -1.32, 37.53], [-10.91, -1.31, 34.22], [-13.66, 0.37, 34.08], [-13.68, 0.37, 30.94], [-10.92, -1.32, 30.88], [-10.9, -1.33, 27.57], [-13.67, 0.36, 27.74], [-4.54, 2.61, 37.14], [-1.78, 0.93, 37.53], [-1.78, 0.93, 34.22], [-4.54, 2.62, 34.08], [-4.56, 2.58, 30.98], [-1.79, 0.93, 30.77], [-1.5, 1.23, 27.17], [-4.4, 2.5, 27.81], [-18.23, -0.76, 37.14], [-15.47, -2.44, 37.53], [-15.47, -2.44, 34.22], [-18.23, -0.75, 34.08], [-18.27, -0.78, 31.01], [-15.5, -2.45, 30.85], [-15.58, -2.46, 27.52], [-18.41, -0.83, 27.91]], "largest_force_eV_per_A": 0.061}, "notes_on_the_results": {"warnings": ["The joined cell has rearranged, moving an atom of Zn in Ag₂ZnSiS₄ by 1.7 Å, and another search could end elsewhere.", "The crystals have begun to react or mix, and the values include that. These atoms have lost at least half of their shortest bonds to their own crystal, and are bonded to the other: 3 S of Ag₂ZnSiS₄ (from Zn to La) and 1 Zn of Ag₂ZnSiS₄ (from S to La)."]}, "run_times": ["structure search with the learned potential PET-MAD and D3 (200 atoms): 472 s on 16 vCPUs (AMD EPYC).", "r²SCAN+rVV10 potentials and edges of a bulk crystal in our DFT code (16 atoms): 14 s on 16 vCPUs (AMD EPYC).", "HSE06 band edges of a bulk crystal in our DFT code (16 atoms): 9 s on 16 vCPUs (AMD EPYC).", "r²SCAN+rVV10 relaxation of a slab in our DFT code, 3 runs (56 to 200 atoms): 34 to 910 s each on 16 vCPUs (AMD EPYC).", "r²SCAN+rVV10 single point of a slab in our DFT code, 3 runs (56 to 200 atoms): 42 to 538 s each on 16 vCPUs (Intel Xeon)."]}